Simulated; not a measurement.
{"material": "amorphous Si₇₁La₂₉ oxynitride with 28% N", "family": "silicate, aluminate and oxynitride glasses", "design": {"Al": 0, "Mg": 0, "Sr": 0, "La": 29, "Y": 0, "Sc": 0, "Ta": 0, "Ti": 0, "nitrogen": 28}, "nominal_atomic_percent": {"Si": 27.02, "La": 11.04, "O": 44.59, "N": 17.34}, "method": "One small cell of this glass, which a learned potential quenched from the melt. r²SCAN in the DFT code relaxed the atoms without spin, in a cell whose volume the potential had set, and HSE06 was run on the result. A gap lies between a cell's highest filled and lowest empty levels at Γ, so tail and defect states count. The formation energy is from the elements' crystals and O₂ and N₂ molecules, with no correction. The quench is many orders of magnitude faster than any real melt's, and the glass has no hydrogen or pores, so a deposited film may be denser or lighter. This composition may crystallise, unmix or lose nitrogen when it is really melted.", "check_against_measurements": "None of these values has been checked against measurements.", "atoms_in_the_cell": {"La": 8, "N": 14, "O": 35, "Si": 22}, "shows_crystalline_order": false, "formation_energy_ev_per_atom": -2.551, "r2scan_gap_ev": 3.106, "hse06_gap_ev": 4.251, "relaxation": {"converged": true, "steps": 7, "energy_change_ev": -0.142, "largest_force_left_ev_per_angstrom": 0.046}, "structure_from_the_learned_potential": {"cubic_cell_side_angstrom": 10.286, "positions_angstrom": {"La": [[9.024, 9.218, 9.515], [6.001, 8.063, 1.797], [6.398, 2.272, 1.463], [2.428, 7.463, 3.774], [2.333, 2.406, 1.33], [6.685, 5.133, 8.93], [5.913, 5.046, 4.294], [2.799, 9.569, 7.458]], "N": [[7.534, 1.299, 5.855], [9.774, 2.537, 4.562], [0.597, 3.056, 7.113], [4.576, 9.424, 9.103], [6.309, 2.661, 8.237], [9.952, 7.728, 3.295], [3.466, 0.228, 5.311], [2.069, 7.564, 1.151], [2.188, 2.7, 5.295], [3.594, 1.677, 7.562], [1.88, 5.809, 9.0], [4.373, 1.929, 10.191], [0.261, 2.888, 10.093], [10.25, 5.686, 0.243]], "O": [[1.288, 8.016, 6.161], [4.237, 6.656, 7.963], [2.905, 4.87, 6.642], [3.61, 1.362, 2.805], [0.065, 3.843, 2.266], [0.967, 4.829, 4.603], [2.859, 10.238, 0.687], [5.751, 8.413, 6.921], [4.296, 6.88, 5.267], [4.987, 2.597, 5.358], [7.111, 10.244, 8.227], [6.254, 5.736, 6.611], [10.281, 0.548, 5.894], [0.486, 5.559, 6.874], [4.864, 3.873, 2.083], [8.868, 1.71, 8.268], [2.721, 4.987, 1.137], [1.074, 9.266, 9.402], [7.188, 7.048, 3.632], [8.97, 7.165, 5.692], [5.666, 10.274, 1.096], [0.496, 9.791, 1.667], [4.059, 8.973, 3.11], [6.972, 7.916, 9.273], [6.916, 2.869, 3.711], [8.066, 3.922, 0.724], [8.325, 9.013, 1.429], [8.896, 0.049, 3.62], [5.8, 0.502, 3.885], [8.764, 5.157, 3.974], [9.196, 4.52, 8.467], [9.784, 7.219, 8.182], [4.241, 4.187, 8.782], [5.334, 5.948, 0.443], [4.361, 6.28, 2.789]], "Si": [[6.036, 8.971, 8.442], [9.937, 2.953, 8.522], [0.697, 2.044, 5.749], [5.15, 6.933, 6.603], [9.983, 4.067, 3.848], [9.496, 9.166, 2.575], [3.265, 5.348, 8.15], [1.663, 9.106, 0.647], [4.401, 0.232, 0.08], [6.299, 1.786, 4.754], [9.704, 4.084, 0.728], [8.757, 6.85, 4.072], [8.996, 1.044, 4.903], [1.496, 4.24, 6.123], [4.146, 0.172, 3.759], [0.028, 7.127, 6.57], [1.663, 6.112, 0.421], [3.551, 1.85, 5.89], [7.353, 1.505, 7.607], [4.324, 5.283, 1.516], [0.131, 5.716, 8.728], [4.62, 2.506, 8.597]]}}, "structure_relaxed_by_dft": {"cubic_cell_side_angstrom": 10.286, "positions_angstrom": {"La": [[9.024, 9.212, 9.534], [5.972, 8.055, 1.762], [6.335, 2.204, 1.529], [2.443, 7.489, 3.799], [2.334, 2.418, 1.363], [6.729, 5.044, 8.949], [5.91, 5.066, 4.301], [2.796, 9.542, 7.427]], "N": [[7.537, 1.302, 5.868], [9.772, 2.561, 4.584], [0.653, 3.026, 7.143], [4.559, 9.475, 9.062], [6.279, 2.634, 8.241], [9.946, 7.748, 3.286], [3.452, 0.205, 5.274], [2.081, 7.57, 1.15], [2.193, 2.7, 5.249], [3.558, 1.667, 7.551], [1.896, 5.813, 9.004], [4.348, 1.94, 10.194], [0.258, 2.893, 10.104], [10.261, 5.683, 0.235]], "O": [[1.291, 7.953, 6.114], [4.237, 6.669, 7.962], [2.92, 4.864, 6.627], [3.661, 1.37, 2.791], [0.055, 3.863, 2.264], [0.961, 4.837, 4.611], [2.85, 10.234, 0.694], [5.773, 8.422, 6.944], [4.33, 6.904, 5.283], [4.987, 2.56, 5.39], [7.142, 10.241, 8.243], [6.272, 5.746, 6.621], [0.0, 0.563, 5.89], [0.509, 5.531, 6.892], [4.851, 3.877, 2.119], [8.857, 1.75, 8.271], [2.714, 4.987, 1.137], [1.072, 9.251, 9.399], [7.185, 7.065, 3.62], [8.969, 7.121, 5.683], [5.639, 10.258, 1.067], [0.487, 9.785, 1.65], [4.071, 8.977, 3.072], [6.931, 7.963, 9.358], [6.917, 2.88, 3.748], [8.046, 3.917, 0.709], [8.297, 9.064, 1.438], [8.916, 0.088, 3.608], [5.82, 0.514, 3.87], [8.762, 5.174, 3.944], [9.208, 4.513, 8.469], [9.802, 7.204, 8.171], [4.238, 4.19, 8.756], [5.326, 5.92, 0.443], [4.367, 6.275, 2.792]], "Si": [[6.033, 8.994, 8.459], [9.951, 2.967, 8.528], [0.71, 2.05, 5.744], [5.172, 6.946, 6.626], [9.977, 4.081, 3.846], [9.492, 9.178, 2.566], [3.269, 5.362, 8.131], [1.661, 9.102, 0.638], [4.37, 0.242, 0.065], [6.296, 1.79, 4.772], [9.683, 4.087, 0.727], [8.755, 6.865, 4.056], [8.997, 1.057, 4.91], [1.507, 4.237, 6.128], [4.166, 0.165, 3.743], [0.03, 7.081, 6.558], [1.67, 6.124, 0.421], [3.531, 1.823, 5.875], [7.357, 1.504, 7.617], [4.316, 5.27, 1.523], [0.152, 5.706, 8.721], [4.574, 2.503, 8.589]]}}, "run_times": ["a learned potential's quench at 7 K/ps in LAMMPS, 4 melts to a run, 4 runs (399 to 402 atoms): 2,956 to 4,555 s each on 4 vCPUs (AMD EPYC, Intel Xeon).", "a learned potential's quench of 6 small cells in LAMMPS (79 atoms): 236 s on 4 vCPUs (AMD EPYC).", "r²SCAN relaxation, 6 runs (79 to 84 atoms): 36 to 100 s each on 16 vCPUs (AMD EPYC, Intel Xeon).", "r²SCAN single point, 6 runs (79 to 84 atoms): 7 to 16 s each on 16 vCPUs (AMD EPYC).", "HSE06 single point, 6 runs (79 to 84 atoms): 17 to 37 s each on 16 vCPUs (AMD EPYC, Intel Xeon)."]}